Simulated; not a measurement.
{"material": "amorphous Si₅₁Al₄₉ oxynitride with 21% N", "family": "silicate, aluminate and oxynitride glasses", "design": {"Al": 49, "Mg": 0, "Sr": 0, "La": 0, "Y": 0, "Sc": 0, "Ta": 0, "Ti": 0, "nitrogen": 21}, "nominal_atomic_percent": {"Si": 19.7, "Al": 18.93, "O": 48.48, "N": 12.89}, "method": "One small cell of this glass, which a learned potential quenched from the melt. r²SCAN in the DFT code relaxed the atoms without spin, in a cell whose volume the potential had set, and HSE06 was run on the result. A gap lies between a cell's highest filled and lowest empty levels at Γ, so tail and defect states count. The formation energy is from the elements' crystals and O₂ and N₂ molecules, with no correction. The quench is many orders of magnitude faster than any real melt's, and the glass has no hydrogen or pores, so a deposited film may be denser or lighter. This composition may crystallise, unmix or lose nitrogen when it is really melted.", "check_against_measurements": "None of these values has been checked against measurements.", "atoms_in_the_cell": {"Al": 16, "N": 10, "O": 41, "Si": 16}, "shows_crystalline_order": false, "formation_energy_ev_per_atom": -2.582, "r2scan_gap_ev": 4.191, "hse06_gap_ev": 5.129, "relaxation": {"converged": true, "steps": 6, "energy_change_ev": -0.081, "largest_force_left_ev_per_angstrom": 0.042}, "structure_from_the_learned_potential": {"cubic_cell_side_angstrom": 10.08, "positions_angstrom": {"Al": [[6.246, 10.04, 5.68], [9.182, 1.407, 5.298], [3.112, 4.27, 2.584], [0.709, 8.925, 2.734], [6.64, 7.007, 6.73], [1.885, 9.504, 6.207], [3.198, 0.515, 3.817], [7.35, 3.794, 6.703], [0.403, 5.202, 2.807], [6.422, 2.161, 0.665], [9.025, 3.385, 0.473], [9.188, 8.829, 5.175], [0.86, 4.895, 5.513], [3.338, 9.062, 0.792], [4.101, 7.656, 5.526], [0.754, 2.07, 2.321]], "N": [[6.915, 0.983, 2.003], [0.665, 6.046, 7.024], [8.516, 2.235, 6.952], [7.015, 5.809, 2.832], [2.59, 0.459, 10.007], [0.904, 8.928, 8.017], [4.126, 0.215, 2.057], [2.506, 0.952, 7.109], [9.544, 4.132, 8.854], [0.817, 3.144, 6.247]], "O": [[8.438, 9.866, 8.595], [7.254, 3.716, 1.149], [4.142, 5.53, 8.64], [7.306, 3.994, 4.97], [7.988, 5.46, 7.105], [3.332, 3.777, 6.71], [5.283, 0.513, 4.286], [6.249, 7.18, 8.43], [4.255, 7.88, 10.052], [1.815, 4.752, 3.893], [5.825, 3.764, 7.464], [1.983, 8.188, 1.579], [0.212, 6.458, 1.625], [9.317, 1.743, 3.523], [4.598, 6.994, 3.93], [5.761, 5.835, 0.555], [2.597, 5.511, 1.476], [4.737, 2.27, 0.345], [0.267, 0.088, 5.647], [2.889, 2.033, 4.686], [9.445, 1.673, 1.08], [7.92, 0.051, 5.01], [1.791, 6.783, 9.402], [6.337, 0.744, 7.213], [6.332, 8.585, 2.882], [7.218, 6.806, 4.928], [0.091, 3.77, 1.863], [7.451, 2.021, 9.367], [0.241, 8.017, 4.159], [9.461, 5.26, 4.303], [2.798, 7.728, 6.816], [5.648, 8.433, 6.021], [2.539, 2.613, 1.853], [4.996, 6.001, 6.29], [9.155, 7.095, 8.888], [1.534, 0.47, 2.89], [9.202, 9.44, 2.193], [4.857, 4.162, 2.449], [8.527, 8.127, 6.677], [3.029, 9.158, 4.865], [0.527, 1.695, 8.69]], "Si": [[8.584, 0.828, 2.237], [10.004, 2.869, 7.723], [2.467, 2.433, 6.207], [1.652, 6.671, 0.922], [6.145, 7.126, 3.561], [9.365, 5.671, 8.046], [3.478, 1.511, 0.96], [4.558, 4.732, 7.264], [9.242, 8.554, 8.113], [5.1, 6.656, 9.41], [6.147, 4.845, 1.742], [1.705, 0.557, 8.558], [5.735, 0.041, 2.765], [1.608, 7.242, 7.851], [7.806, 5.338, 4.275], [7.633, 1.123, 8.057]]}}, "structure_relaxed_by_dft": {"cubic_cell_side_angstrom": 10.08, "positions_angstrom": {"Al": [[6.23, 10.061, 5.689], [9.187, 1.386, 5.306], [3.127, 4.273, 2.548], [0.701, 8.921, 2.757], [6.648, 7.038, 6.726], [1.887, 9.518, 6.2], [3.202, 0.51, 3.814], [7.347, 3.795, 6.711], [0.401, 5.21, 2.797], [6.41, 2.155, 0.666], [9.023, 3.36, 0.472], [9.179, 8.819, 5.161], [0.868, 4.888, 5.507], [3.333, 9.045, 0.805], [4.11, 7.659, 5.529], [0.757, 2.059, 2.333]], "N": [[6.905, 0.989, 2.008], [0.68, 6.048, 7.025], [8.523, 2.233, 6.957], [6.986, 5.795, 2.843], [2.582, 0.443, 10.016], [0.895, 8.939, 7.992], [4.123, 0.206, 2.058], [2.519, 0.95, 7.12], [9.551, 4.137, 8.863], [0.844, 3.152, 6.271]], "O": [[8.446, 9.874, 8.573], [7.253, 3.706, 1.147], [4.13, 5.552, 8.622], [7.285, 4.001, 4.979], [8.023, 5.452, 7.086], [3.366, 3.784, 6.688], [5.263, 0.519, 4.285], [6.251, 7.183, 8.416], [4.276, 7.878, 10.074], [1.815, 4.759, 3.882], [5.843, 3.801, 7.505], [1.97, 8.181, 1.596], [0.197, 6.448, 1.599], [9.319, 1.748, 3.538], [4.588, 7.001, 3.926], [5.763, 5.802, 0.524], [2.59, 5.509, 1.462], [4.732, 2.247, 0.318], [0.259, 0.07, 5.638], [2.884, 2.026, 4.695], [9.444, 1.655, 1.096], [7.907, 0.05, 5.016], [1.793, 6.821, 9.397], [6.321, 0.772, 7.222], [6.335, 8.593, 2.889], [7.234, 6.821, 4.918], [0.092, 3.763, 1.871], [7.465, 2.023, 9.378], [0.243, 7.987, 4.166], [9.456, 5.249, 4.295], [2.805, 7.746, 6.825], [5.654, 8.447, 6.014], [2.535, 2.611, 1.837], [5.004, 6.011, 6.28], [9.156, 7.099, 8.889], [1.524, 0.466, 2.916], [9.181, 9.438, 2.26], [4.864, 4.136, 2.428], [8.523, 8.129, 6.672], [3.016, 9.153, 4.856], [0.522, 1.687, 8.684]], "Si": [[8.572, 0.826, 2.256], [10.007, 2.875, 7.729], [2.495, 2.434, 6.224], [1.643, 6.674, 0.917], [6.138, 7.132, 3.565], [9.372, 5.676, 8.046], [3.481, 1.495, 0.959], [4.571, 4.751, 7.264], [9.236, 8.553, 8.097], [5.1, 6.658, 9.398], [6.146, 4.84, 1.725], [1.705, 0.547, 8.559], [5.73, 0.043, 2.77], [1.618, 7.256, 7.841], [7.797, 5.335, 4.281], [7.632, 1.128, 8.052]]}}, "run_times": ["a learned potential's quench at 7 K/ps in LAMMPS, 4 melts to a run, 4 runs (399 to 401 atoms): 5,234 to 6,358 s each on 4 vCPUs (AMD EPYC).", "a learned potential's quench of 6 small cells in LAMMPS (80 atoms): 335 s on 4 vCPUs (AMD EPYC).", "r²SCAN relaxation, 6 runs (78 to 83 atoms): 9 to 57 s each on 16 vCPUs (AMD EPYC, Intel Xeon).", "r²SCAN single point, 6 runs (78 to 83 atoms): 4 to 16 s each on 16 vCPUs (AMD EPYC, Intel Xeon).", "HSE06 single point, 6 runs (78 to 83 atoms): 12 to 31 s each on 16 vCPUs (AMD EPYC, Intel Xeon)."]}